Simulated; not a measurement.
{"material": "F-43m AlSb(110) on P4₂/mnm TiO₂(110)", "family": "junctions of semiconductors and insulators", "design": {"substrate": "TiO2", "film": "AlSb", "fit": 1}, "method": "One abrupt interface between two stoichiometric slabs in vacuum, at 0 K, with the film strained to the substrate. Indices are on the axes of each space group's standard setting. Each crystal was relaxed beforehand in r²SCAN+rVV10 in VASP. The learned potential PET-MAD ranked its faces and endings, and with D3 chose the arrangement, and but for magnetic metals and some other magnets set the film's thinning and inner displacements and each slab's far face, which DFT holds as they are. r²SCAN+rVV10 in our DFT code (PAW, 480 eV, dipole correction) relaxed up to 6 Å on each side of the interface, and the same atoms of each slab alone, for up to three pairs of endings. The values are those of the pair with the highest work of separation less the cost of its two cuts, which is the potential's less what the bare slabs gain in DFT. Band edges are those of the unstrained bulk crystals in HSE06, plus any spin–orbit shift from r²SCAN in VASP, lined up by the atoms' potentials in each slab's middle, and followed to the interface along any field there.", "check_against_measurements": {"summary": "The valence offsets were compared with published measurements on 103 pairs, whatever face was measured, and the conduction offsets on 40, many of them derived from measured gaps. They were 0.91 and 0.93 eV off (root mean square). Half of the valence offsets were within 0.38 eV, but 19 missed by over 1 eV, and the worst by 3.9 eV. Sorted afterwards, those with a face that is said to be made neutral by a partly filled plane, or with a warning of a field, did no better than predicting no change, and those with a gap of over 6 eV were about 1.2 eV off. The work and the dipole are unchecked. About a fifth of the library was added after this comparison: most of its magnets, ordered alloys and semimetals, every crystal of over 24 atoms, and those with Pr, Nd or a noble gas.", "properties": {"valence offset": {"bar": "missed, with a mean error in a change of 0.92 eV, against a bar of 0.35 and 1.76 for predicting no change", "least_change_taken_as_resolved": "0.95 eV"}, "conduction offset": {"bar": "missed, with a mean error in a change of 0.70 eV, against a bar of 0.35 and 1.42 for predicting no change", "least_change_taken_as_resolved": "0.95 eV"}}}, "known_limit": "Our DFT code often warns that a k-mesh, which is shifted off Γ, lacks the crystal's symmetry. For 107 bulk crystals with that warning, the HSE06 gaps were within 0.1 eV of VASP's. Its effect on the slabs is untested.", "warnings": ["Nothing tests how far the two crystals would react in time, or whether this interface could be grown. Other faces, endings or oxygen contents can give very different values."], "caution": "Some of these results are doubtful; see the notes after them.", "substrate": {"formula": "TiO2", "space_group": "P4_2/mnm", "lattice_lengths_A": [4.587, 4.587, 2.957], "face": "(110)", "cells_in_the_ending": 1, "outer_planes_before_relaxing": "O, Ti₂O₂ at 1.3 Å, O at 2.5 Å", "on_the_relaxed_bare_face": "each element's outermost atom lies at a depth of 0.0 Å for O and 1.1 Å for Ti", "hse06_gap_eV": 3.37, "r2scan_rvv10_gap_without_spin_orbit_coupling_eV": 2.21, "spin_orbit_coupling_included": false, "bare_ionisation_energy_eV": 8.06, "bare_electron_affinity_eV": 4.69}, "film": {"formula": "AlSb", "space_group": "F-43m", "lattice_lengths_A": [6.165, 6.165, 6.165], "face": "(110)", "cells_in_the_ending": 1, "outer_planes_before_relaxing": "AlSb, AlSb at 2.2 Å", "on_the_relaxed_bare_face": "each element's outermost atom lies at a depth of 0.0 Å for Sb and 0.8 Å for Al", "note": "The lattice lengths are the unstrained crystal's, and the bare levels the strained film's.", "hse06_gap_eV": 1.55, "r2scan_rvv10_gap_without_spin_orbit_coupling_eV": 1.45, "spin_orbit_coupling_included": true, "bare_ionisation_energy_eV": 4.98, "bare_electron_affinity_eV": 3.42}, "fit": "3 cells of AlSb(110) on 4 of TiO₂(110), with [001] along [001], in 76.7 Å² and 210 atoms; the film is strained by −0.8% and −4.1% in the plane and +2.0% along its normal", "values": {"valence_offset_eV": 2.53, "conduction_offset_eV": 0.71, "work_of_separation_J_per_m2": 0.54, "shortest_distance_across_A": 1.77, "interface_dipole_eV": -0.56, "alignment": "staggered (type II), with the lower conduction edge in TiO₂ and the higher valence edge in AlSb"}, "standard_errors": {"valence_offset_eV": 0.06, "conduction_offset_eV": 0.06, "interface_dipole_eV": 0.06}, "definitions": {"valence_offset_eV": "The film's valence edge less the substrate's.", "conduction_offset_eV": "The film's conduction edge less the substrate's.", "work_of_separation_J_per_m2": "The energy to part the interface into two relaxed slabs, with the film still strained.", "shortest_distance_across_A": "The shortest distance between an atom of the substrate and one of the film.", "interface_dipole_eV": "How far joining raises the film's levels against the substrate's, from where a common vacuum level puts them.", "standard_errors": "Rough allowances for tied endings, a field in a slab, charge in r²SCAN's bands or a semimetal's gap on the k-mesh. They aren't statistical, and leave out the method's own error."}, "search": ["the learned potential PET-MAD, with D3's dispersion, relaxed 32 placings, and has a work of separation of 0.79 J/m² for this one", "TiO₂ ends, before relaxing and in one cell of its face, in O, Ti₂O₂ at 1.3 Å, O at 2.5 Å", "AlSb ends, before relaxing and in one cell of its face, in AlSb, AlSb at 2.2 Å"], "other_endings": [], "bonding": "shortest distance across 1.77 Å (Al–O, the film's atom first); contacts within 1.17 times their covalent radii and 0.7 Å of both atoms' shortest: Al–O 2.6 per nm² at 1.77–1.81 Å, Sb–O 1.3 per nm² at 2.07 Å, Sb–Ti 2.6 per nm² at 3.04–3.37 Å", "structure": {"cell_A": [[5.915, 0.0, 0.0], [0.0, 12.975, 0.0], [0.0, 0.0, 56.0]], "symbols": "O Ti Ti O O O O Ti Ti O O O O Ti Ti O O O O Ti Ti O O O O Ti Ti O O O O Ti Ti O O O O Ti Ti O O O O Ti Ti O O O O Ti Ti O O O O Ti Ti O O O O Ti Ti O O O O Ti Ti O O O O Ti Ti O O O O Ti Ti O O O O Ti Ti O O O O Ti Ti O O O O Ti Ti O O O O Ti Ti O O O O Ti Ti O O O O Ti Ti O O O O Ti Ti O O O O Ti Ti O O O O Ti Ti O O O O Ti Ti O O O Al Sb Al Sb Al Sb Al Sb Al Sb Al Sb Al Sb Al Sb Al Sb Al Sb Al Sb Al Sb Al Sb Al Sb Al Sb Al Sb Al Sb Al Sb Al Sb Al Sb Al Sb Al Sb Al Sb Al Sb Al Sb Al Sb Al Sb Al Sb Al Sb Al Sb Al Sb Al Sb Al Sb", "substrate_atoms": 144, "positions_from_the_learned_potential_A": [[0.01, 12.97, 6.5], [0.0, 3.24, 7.96], [1.5, 0.0, 7.57], [1.48, 2.03, 7.63], [1.48, 4.46, 7.64], [0.0, 0.0, 9.04], [0.0, 3.24, 9.76], [0.01, 12.97, 10.89], [1.48, 3.24, 11.11], [1.48, 5.19, 11.0], [1.48, 1.3, 11.0], [0.0, 3.24, 12.29], [0.0, 0.0, 12.99], [0.0, 3.24, 14.26], [1.48, 0.0, 14.26], [1.48, 1.97, 14.26], [1.48, 4.51, 14.26], [0.0, 0.0, 15.53], [0.0, 3.24, 16.24], [0.0, 0.0, 17.51], [1.48, 3.24, 17.51], [1.48, 5.22, 17.51], [1.48, 1.27, 17.51], [0.0, 3.24, 18.78], [0.0, 0.0, 19.48], [0.01, 3.27, 20.72], [1.45, 0.02, 20.67], [1.48, 1.99, 20.79], [1.48, 4.52, 20.78], [0.01, 0.0, 22.01], [0.02, 3.27, 22.84], [0.04, 12.97, 23.91], [1.55, 3.25, 24.27], [1.51, 5.26, 24.29], [1.45, 1.25, 24.12], [5.88, 3.31, 25.42], [0.01, 6.48, 6.5], [0.0, 9.73, 7.96], [1.5, 6.49, 7.57], [1.48, 8.51, 7.63], [1.48, 10.95, 7.64], [0.0, 6.49, 9.04], [0.0, 9.73, 9.76], [0.01, 6.49, 10.89], [1.48, 9.73, 11.11], [1.48, 11.67, 11.0], [1.48, 7.79, 11.0], [0.0, 9.73, 12.29], [0.0, 6.49, 12.99], [0.0, 9.73, 14.26], [1.48, 6.49, 14.26], [1.48, 8.46, 14.26], [1.48, 11.0, 14.26], [0.0, 6.49, 15.53], [0.0, 9.73, 16.24], [0.0, 6.49, 17.51], [1.48, 9.73, 17.51], [1.48, 11.71, 17.51], [1.48, 7.76, 17.51], [0.0, 9.73, 18.78], [0.0, 6.49, 19.48], [0.01, 9.77, 20.7], [1.47, 6.54, 20.68], [1.48, 8.44, 20.73], [1.48, 11.02, 20.73], [0.02, 6.46, 22.07], [0.07, 9.72, 22.65], [0.01, 6.51, 23.92], [1.5, 9.76, 24.15], [1.53, 11.76, 24.07], [1.51, 7.74, 24.11], [5.88, 9.85, 25.11], [2.97, 12.97, 6.5], [2.96, 3.24, 7.96], [4.45, 0.0, 7.57], [4.44, 2.03, 7.63], [4.44, 4.46, 7.64], [2.96, 0.0, 9.04], [2.96, 3.24, 9.76], [2.97, 12.97, 10.89], [4.44, 3.24, 11.11], [4.44, 5.19, 11.0], [4.44, 1.3, 11.0], [2.96, 3.24, 12.29], [2.96, 0.0, 12.99], [2.96, 3.24, 14.26], [4.44, 0.0, 14.26], [4.44, 1.97, 14.26], [4.44, 4.51, 14.26], [2.96, 0.0, 15.53], [2.96, 3.24, 16.24], [2.96, 0.0, 17.51], [4.44, 3.24, 17.51], [4.44, 5.22, 17.51], [4.44, 1.27, 17.51], [2.96, 3.24, 18.78], [2.96, 0.0, 19.48], [2.95, 3.28, 20.73], [4.45, 0.03, 20.67], [4.43, 1.98, 20.81], [4.44, 4.52, 20.79], [2.94, 0.04, 21.98], [2.94, 3.32, 22.89], [2.98, 0.0, 23.76], [4.51, 3.25, 23.95], [4.41, 5.26, 24.24], [4.43, 1.27, 24.06], [2.9, 2.89, 25.53], [2.97, 6.48, 6.5], [2.96, 9.73, 7.96], [4.45, 6.49, 7.57], [4.44, 8.51, 7.63], [4.44, 10.95, 7.64], [2.96, 6.49, 9.04], [2.96, 9.73, 9.76], [2.97, 6.49, 10.89], [4.44, 9.73, 11.11], [4.44, 11.67, 11.0], [4.44, 7.79, 11.0], [2.96, 9.73, 12.29], [2.96, 6.49, 12.99], [2.96, 9.73, 14.26], [4.44, 6.49, 14.26], [4.44, 8.46, 14.26], [4.44, 11.0, 14.26], [2.96, 6.49, 15.53], [2.96, 9.73, 16.24], [2.96, 6.49, 17.51], [4.44, 9.73, 17.51], [4.44, 11.71, 17.51], [4.44, 7.76, 17.51], [2.96, 9.73, 18.78], [2.96, 6.49, 19.48], [2.96, 9.76, 20.76], [4.44, 6.53, 20.67], [4.44, 8.44, 20.77], [4.44, 11.02, 20.76], [2.95, 6.44, 22.02], [2.92, 9.72, 22.69], [2.97, 6.49, 23.81], [4.51, 9.75, 23.79], [4.38, 11.73, 23.89], [4.41, 7.75, 23.98], [3.02, 9.8, 25.29], [4.13, 10.14, 48.67], [5.37, 12.31, 49.5], [0.65, 12.31, 47.1], [2.17, 10.15, 46.93], [3.66, 10.14, 44.74], [5.17, 12.3, 44.8], [0.68, 12.29, 42.55], [2.18, 10.13, 42.55], [3.63, 10.13, 40.32], [5.14, 12.29, 40.32], [0.68, 12.29, 38.1], [2.18, 10.13, 38.1], [3.63, 10.13, 35.87], [5.14, 12.29, 35.87], [0.68, 12.29, 33.65], [2.18, 10.13, 33.65], [3.54, 10.19, 31.34], [5.18, 12.26, 31.4], [0.51, 12.31, 29.02], [2.16, 10.19, 29.05], [3.8, 10.07, 26.86], [5.02, 12.5, 26.75], [4.13, 1.49, 48.67], [5.37, 3.66, 49.5], [0.65, 3.66, 47.1], [2.17, 1.5, 46.93], [3.66, 1.49, 44.74], [5.17, 3.65, 44.8], [0.68, 3.64, 42.55], [2.18, 1.48, 42.55], [3.63, 1.48, 40.32], [5.14, 3.64, 40.32], [0.68, 3.64, 38.1], [2.18, 1.48, 38.1], [3.63, 1.48, 35.87], [5.14, 3.64, 35.87], [0.68, 3.64, 33.65], [2.18, 1.48, 33.65], [3.65, 1.41, 31.42], [5.11, 3.62, 31.45], [0.9, 3.56, 29.43], [2.21, 1.37, 29.19], [3.47, 1.77, 26.87], [5.24, 3.62, 27.35], [4.13, 5.82, 48.67], [5.37, 7.98, 49.5], [0.65, 7.98, 47.1], [2.17, 5.82, 46.93], [3.66, 5.81, 44.74], [5.17, 7.98, 44.8], [0.68, 7.97, 42.55], [2.18, 5.81, 42.55], [3.63, 5.81, 40.32], [5.14, 7.97, 40.32], [0.68, 7.97, 38.1], [2.18, 5.81, 38.1], [3.63, 5.81, 35.87], [5.14, 7.97, 35.87], [0.68, 7.97, 33.65], [2.18, 5.81, 33.65], [3.72, 5.85, 31.53], [5.12, 8.06, 31.46], [0.65, 8.04, 29.23], [2.12, 5.85, 29.45], [4.03, 5.91, 27.73], [5.37, 7.87, 26.92]], "relaxed_positions_A": [[0.01, 12.97, 6.5], [0.0, 3.24, 7.96], [1.5, 0.0, 7.57], [1.48, 2.03, 7.63], [1.48, 4.46, 7.64], [0.0, 0.0, 9.04], [0.0, 3.24, 9.76], [0.01, 12.97, 10.89], [1.48, 3.24, 11.11], [1.48, 5.19, 11.0], [1.48, 1.3, 11.0], [0.0, 3.24, 12.29], [0.0, 0.0, 12.99], [0.0, 3.24, 14.26], [1.48, 0.0, 14.26], [1.48, 1.97, 14.26], [1.48, 4.51, 14.26], [0.0, 0.0, 15.53], [0.0, 3.24, 16.24], [0.0, 0.0, 17.51], [1.48, 3.24, 17.51], [1.48, 5.22, 17.51], [1.48, 1.27, 17.51], [0.0, 3.24, 18.78], [0.0, 0.0, 19.48], [0.0, 3.24, 20.74], [1.46, -0.01, 20.69], [1.48, 1.98, 20.79], [1.47, 4.52, 20.78], [0.01, -0.01, 22.03], [0.02, 3.26, 22.87], [0.04, 12.97, 23.93], [1.51, 3.26, 24.26], [1.51, 5.25, 24.29], [1.46, 1.24, 24.15], [5.88, 3.32, 25.46], [0.01, 6.48, 6.5], [0.0, 9.73, 7.96], [1.5, 6.49, 7.57], [1.48, 8.51, 7.63], [1.48, 10.95, 7.64], [0.0, 6.49, 9.04], [0.0, 9.73, 9.76], [0.01, 6.49, 10.89], [1.48, 9.73, 11.11], [1.48, 11.67, 11.0], [1.48, 7.79, 11.0], [0.0, 9.73, 12.29], [0.0, 6.49, 12.99], [0.0, 9.73, 14.26], [1.48, 6.49, 14.26], [1.48, 8.46, 14.26], [1.48, 11.0, 14.26], [0.0, 6.49, 15.53], [0.0, 9.73, 16.24], [0.0, 6.49, 17.51], [1.48, 9.73, 17.51], [1.48, 11.71, 17.51], [1.48, 7.76, 17.51], [0.0, 9.73, 18.78], [0.0, 6.49, 19.48], [0.01, 9.73, 20.71], [1.47, 6.49, 20.7], [1.48, 8.44, 20.74], [1.48, 11.01, 20.73], [0.01, 6.46, 22.1], [0.07, 9.72, 22.68], [0.01, 6.49, 23.93], [1.5, 9.75, 24.17], [1.53, 11.75, 24.11], [1.51, 7.74, 24.14], [5.87, 9.84, 25.14], [2.97, 12.97, 6.5], [2.96, 3.24, 7.96], [4.45, 0.0, 7.57], [4.44, 2.03, 7.63], [4.44, 4.46, 7.64], [2.96, 0.0, 9.04], [2.96, 3.24, 9.76], [2.97, 12.97, 10.89], [4.44, 3.24, 11.11], [4.44, 5.19, 11.0], [4.44, 1.3, 11.0], [2.96, 3.24, 12.29], [2.96, 0.0, 12.99], [2.96, 3.24, 14.26], [4.44, 0.0, 14.26], [4.44, 1.97, 14.26], [4.44, 4.51, 14.26], [2.96, 0.0, 15.53], [2.96, 3.24, 16.24], [2.96, 0.0, 17.51], [4.44, 3.24, 17.51], [4.44, 5.22, 17.51], [4.44, 1.27, 17.51], [2.96, 3.24, 18.78], [2.96, 0.0, 19.48], [2.95, 3.25, 20.75], [4.45, -0.01, 20.69], [4.43, 1.98, 20.81], [4.44, 4.52, 20.8], [2.94, 0.04, 22.0], [2.94, 3.31, 22.88], [2.98, -0.0, 23.78], [4.47, 3.24, 23.98], [4.41, 5.26, 24.28], [4.44, 1.26, 24.09], [2.92, 2.9, 25.51], [2.97, 6.48, 6.5], [2.96, 9.73, 7.96], [4.45, 6.49, 7.57], [4.44, 8.51, 7.63], [4.44, 10.95, 7.64], [2.96, 6.49, 9.04], [2.96, 9.73, 9.76], [2.97, 6.49, 10.89], [4.44, 9.73, 11.11], [4.44, 11.67, 11.0], [4.44, 7.79, 11.0], [2.96, 9.73, 12.29], [2.96, 6.49, 12.99], [2.96, 9.73, 14.26], [4.44, 6.49, 14.26], [4.44, 8.46, 14.26], [4.44, 11.0, 14.26], [2.96, 6.49, 15.53], [2.96, 9.73, 16.24], [2.96, 6.49, 17.51], [4.44, 9.73, 17.51], [4.44, 11.71, 17.51], [4.44, 7.76, 17.51], [2.96, 9.73, 18.78], [2.96, 6.49, 19.48], [2.95, 9.73, 20.77], [4.44, 6.49, 20.7], [4.44, 8.44, 20.78], [4.43, 11.01, 20.77], [2.95, 6.45, 22.05], [2.91, 9.72, 22.72], [2.97, 6.51, 23.84], [4.51, 9.76, 23.81], [4.39, 11.72, 23.91], [4.42, 7.76, 24.02], [3.02, 9.8, 25.32], [4.15, 10.17, 48.72], [5.39, 12.33, 49.54], [0.67, 12.34, 47.15], [2.19, 10.17, 46.98], [3.68, 10.17, 44.78], [5.19, 12.33, 44.85], [0.7, 12.32, 42.59], [2.2, 10.16, 42.59], [3.65, 10.16, 40.37], [5.16, 12.32, 40.37], [0.7, 12.32, 38.15], [2.2, 10.16, 38.15], [3.65, 10.16, 35.92], [5.16, 12.32, 35.92], [0.7, 12.32, 33.7], [2.2, 10.16, 33.7], [3.55, 10.22, 31.39], [5.2, 12.29, 31.44], [0.54, 12.34, 29.08], [2.19, 10.21, 29.06], [3.84, 10.07, 26.87], [5.04, 12.52, 26.8], [4.15, 1.52, 48.72], [5.39, 3.68, 49.54], [0.67, 3.69, 47.15], [2.19, 1.52, 46.98], [3.68, 1.52, 44.78], [5.19, 3.68, 44.85], [0.7, 3.67, 42.59], [2.2, 1.51, 42.59], [3.65, 1.51, 40.37], [5.16, 3.67, 40.37], [0.7, 3.67, 38.15], [2.2, 1.51, 38.15], [3.65, 1.51, 35.92], [5.16, 3.67, 35.92], [0.7, 3.67, 33.7], [2.2, 1.51, 33.7], [3.66, 1.44, 31.46], [5.12, 3.64, 31.5], [0.93, 3.59, 29.49], [2.25, 1.4, 29.2], [3.46, 1.78, 26.83], [5.23, 3.58, 27.4], [4.15, 5.85, 48.72], [5.39, 8.01, 49.54], [0.67, 8.01, 47.15], [2.19, 5.85, 46.98], [3.68, 5.84, 44.78], [5.19, 8.01, 44.85], [0.7, 8.0, 42.59], [2.2, 5.83, 42.59], [3.65, 5.84, 40.37], [5.16, 8.0, 40.37], [0.7, 8.0, 38.15], [2.2, 5.83, 38.15], [3.65, 5.84, 35.92], [5.16, 8.0, 35.92], [0.7, 8.0, 33.7], [2.2, 5.83, 33.7], [3.74, 5.88, 31.57], [5.14, 8.09, 31.51], [0.67, 8.05, 29.3], [2.17, 5.87, 29.47], [4.06, 5.91, 27.73], [5.42, 7.88, 26.96]], "largest_force_eV_per_A": 0.047}, "notes_on_the_results": {"warnings": ["The slab of TiO₂ carries a field, by which its levels are put 0.37 eV lower at the interface than in its middle. The values are less sure for that.", "The joined cell has next to no gap in r²SCAN, so the offsets depend on how the states there are filled."]}, "run_times": ["structure search with the learned potential PET-MAD and D3 (210 atoms): 478 s on 16 vCPUs (AMD EPYC).", "r²SCAN+rVV10 potentials and edges of a bulk crystal in our DFT code, 2 runs (2 to 6 atoms): 4 to 8 s each on 16 vCPUs (AMD EPYC).", "HSE06 band edges of a bulk crystal in our DFT code, 2 runs (2 to 6 atoms): 6 to 15 s each on 16 vCPUs (AMD EPYC).", "r²SCAN+rVV10 relaxation of a slab in our DFT code, 3 runs (66 to 210 atoms): 72 to 1,035 s each on 16 vCPUs (AMD EPYC).", "r²SCAN+rVV10 single point of a slab in our DFT code, 3 runs (66 to 210 atoms): 46 to 320 s each on 16 vCPUs (AMD EPYC)."]}